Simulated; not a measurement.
{"formula": "La2AgSi", "space_group": "Amm2", "property": "Bader charges", "method": {"name": "r²SCAN, with Bader's analysis of the density", "program": "our DFT code", "known_error": "In our tests on over 100 crystals, our DFT code's and VASP's mean charges of an element differed by 0.01 e in the median, and by about 0.3 e at most, in perchlorates, where our DFT code's match a calculation with all the electrons."}, "notes": ["A Bader charge is not an oxidation state: in a salt it's usually smaller, and in an alloy it also counts how the atoms share the space.", "Our own script averages the atoms' charges, and gives any maximum of the density on a bond between two like atoms of a non-metal or metalloid to those atoms.", "Electrons between the atoms, as in an electride, count as an atom's unless the density has a maximum there."], "caution": "The crystal's structure or ground state is in some doubt; see the notes after the results.", "values": {"mean_charges_e": {"La": 1.33, "Ag": -1.16, "Si": -1.49}, "mean_basin_volumes_Å3": {"La": 26.0, "Ag": 28.9, "Si": 30.2}}, "structure": {"cell": {"a": 4.442, "b": 4.34, "c": 11.519}, "sites": [["La", "2a", 0, 0, 0], ["La", "2b", 0.5, 0, 0.2819], ["Ag", "2a", 0, 0, 0.706], ["Si", "2b", 0.5, 0, 0.5657]], "relaxed_in": "r²SCAN", "starting_structure": "a guess, made by putting other elements into a known structure and scaling its cell"}, "ground_state": {"method": "r²SCAN", "program": "our DFT code", "energy_above_hull_meV_per_atom": 50, "magnetic_order": "ferromagnetic"}, "notes_on_the_results": {"notes": ["The remaining notes are on the crystal's structure and ground state.", "DFT often gives a metal weak moments that the real one lacks, so this one's may not be real."]}, "run_times": {"this_property": ["Our DFT code, r²SCAN single point with Bader charges (4 atoms, 1,944 k-points, spin-polarised): 58 s on 16 vCPUs (AMD EPYC)."]}}